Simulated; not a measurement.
{"formula": "Gd3NiGa5", "space_group": "P-62m", "property": "orbital make-up of the electronic states", "method": {"name": "r²SCAN, with Löwdin's projections of the states", "program": "our DFT code", "known_error": "In our tests on 61 crystals, our DFT code and VASP agreed within 0.05 eV on a centre and 1 point on a share nine times in ten, but another choice of orbitals often changes a share by 10 to 60% of itself, and typically moves a centre by 0.1 eV, or by 0.3 for an early metal's d and 0.7 for a metal's p."}, "notes": ["Our DFT code projects the states on free atoms' orbitals, made orthogonal by Löwdin's method, and our own script averages over energy, so counts and shares are approximate.", "A shell's centre is the mean energy of the middle 80% of its filled states, over all its element's atoms, and its marks are the means around their 10% and 90% points. Its count includes its share of the bonds, so a formally empty shell has one too.", "r²SCAN puts Gd's filled 4f states about 3 eV too high, and its empty ones too low.", "Energies are from the Fermi level, and states are counted down to −12 eV, or −17 for Gd 5d, Ga 4s and Ga 4p. A shell may have gaps between its marks, so its centre is a mean and needn't be a level. Weight in a distant band can pull a mark far out, and the centre too.", "Densities of states are of both spins, and are converged to about 5%, except beside narrow peaks and in dips. Those at the Fermi level are averaged over about 0.1 eV, so beside a steep edge they take in its tail.", "The rest of the states lies in shells that aren't named, such as most elements' outer s, or in no orbital, as between the atoms. Most metals' empty p shells aren't projected on, so their neighbours' counts and shares take in part of that weight.", "The d shell of Gd is wide enough to take in part of the neighbours' states, so its weight in the filled states and at the Fermi level can be too high.", "These states are calculated without spin–orbit coupling, which would split Gd 4f.", "The remaining notes are on the crystal's structure and ground state.", "r²SCAN can choose the wrong magnetic order in a metal."], "caution": "The crystal's structure or ground state is in some doubt; see the notes after the results.", "structure": {"cell": {"a": 6.921, "c": 4.242}, "sites": [["Gd", "3f", 0.4024, 0, 0], ["Ni", "1a", 0, 0, 0], ["Ga", "2d", "1/3", "2/3", 0.5], ["Ga", "3g", 0.767, 0, 0.5]], "relaxed_in": "r²SCAN", "starting_structure": "a guess, made by putting other elements into another crystal's structure, and relaxing or resizing it with learned potentials"}, "values": {"filled_shells": {"Gd 5d": {"electrons_per_atom": 2.2, "centre_eV": -2.36, "lower_mark_eV": -6.7, "upper_mark_eV": -0.5}, "Gd 4f": {"electrons_per_atom": 7.0, "centre_eV": -5.17, "lower_mark_eV": -5.2, "upper_mark_eV": -5.1}, "Ni 3d": {"electrons_per_atom": 8.8, "centre_eV": -2.07, "lower_mark_eV": -2.8, "upper_mark_eV": -1.3}, "Ga 4s": {"electrons_per_atom": 1.0, "centre_eV": -6.65, "lower_mark_eV": -9.1, "upper_mark_eV": -3.1}, "Ga 4p": {"electrons_per_atom": 2.2, "centre_eV": -2.76, "lower_mark_eV": -7.0, "upper_mark_eV": -0.8}}, "states_at_the_fermi_level_per_eV_per_atom": 0.25, "mean_states_per_eV_per_atom_in_ranges_from_the_fermi_level": {"−1.5 to 0 eV": 0.61, "−0.3 to 0 eV": 0.23, "0 to 0.3 eV": 0.39, "0 to 1.5 eV": 0.45}, "shares_at_the_fermi_level_percent": {"Gd 5d": 50, "Ga 4p": 31, "Ni 3d": 8, "Ga 4s": 4, "Gd 4f": 3, "the rest": 5}, "states_at_the_fermi_level_per_eV_per_atom_of_its_element": {"Gd 5d": 0.38, "Gd 4f": 0.02, "Ni 3d": 0.17, "Ga 4s": 0.017, "Ga 4p": 0.14}}, "ground_state": {"method": "r²SCAN", "program": "our DFT code", "energy_above_hull_meV_per_atom": 27, "magnetic_order": "ferrimagnetic", "kind_of_order_is_decided_in_this_method": false}, "notes_on_the_results": {"notes": ["Within 1.5 eV of the Fermi level the density of states, per eV and atom and averaged over about 0.1 eV, is highest (1.17) at −1.05 eV. It stays above half of that from −2.98 to −0.73 eV, which reaches beyond those 1.5 eV. Within 1.5 eV of the Fermi level it is lowest (0.23) at −0.10 eV.", "The remaining notes are on the crystal's structure and ground state.", "The magnetic order is undecided, since the lowest states are too close to rank with confidence.", "In its magnetic order, a distortion strains the crystal by up to 0.2%, which is averaged out in the structure that is given."]}, "run_times": {"this_property": ["Our DFT code, r²SCAN single point with density of states (9 atoms, 324 k-points, 1,936-point k-mesh for the density of states, spin-polarised): 4.4 min on 16 vCPUs (Intel Xeon)."]}}